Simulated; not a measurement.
{"material": "F-43m ScPdSb(110) on Imma Zn₂SnO₄(100) [spinel (110)]", "family": "junctions of semiconductors and insulators", "design": {"substrate": "Zn2SnO4", "film": "ScPdSb", "fit": 1}, "method": "One abrupt interface between two stoichiometric slabs in vacuum, at 0 K, with the film strained to the substrate. Indices are on the axes of each space group's standard setting. Each crystal was relaxed beforehand in r²SCAN+rVV10 in VASP. The learned potential PET-MAD ranked its faces and endings, and with D3 chose the arrangement, and but for magnetic metals and some other magnets set the film's thinning and inner displacements and each slab's far face, which DFT holds as they are. r²SCAN+rVV10 in our DFT code (PAW, 480 eV, dipole correction) relaxed up to 6 Å on each side of the interface, and the same atoms of each slab alone, for up to three pairs of endings. The values are those of the pair with the highest work of separation less the cost of its two cuts, which is the potential's less what the bare slabs gain in DFT. Band edges are those of the unstrained bulk crystals in HSE06, plus any spin–orbit shift from r²SCAN in VASP, lined up by the atoms' potentials in each slab's middle, and followed to the interface along any field there.", "check_against_measurements": {"summary": "The valence offsets were compared with published measurements on 103 pairs, whatever face was measured, and the conduction offsets on 40, many of them derived from measured gaps. They were 0.91 and 0.93 eV off (root mean square). Half of the valence offsets were within 0.38 eV, but 19 missed by over 1 eV, and the worst by 3.9 eV. Sorted afterwards, those with a face that is said to be made neutral by a partly filled plane, or with a warning of a field, did no better than predicting no change, and those with a gap of over 6 eV were about 1.2 eV off. The work and the dipole are unchecked. About a fifth of the library was added after this comparison: most of its magnets, ordered alloys and semimetals, every crystal of over 24 atoms, and those with Pr, Nd or a noble gas.", "properties": {"valence offset": {"bar": "missed, with a mean error in a change of 0.92 eV, against a bar of 0.35 and 1.76 for predicting no change", "least_change_taken_as_resolved": "0.95 eV"}, "conduction offset": {"bar": "missed, with a mean error in a change of 0.70 eV, against a bar of 0.35 and 1.42 for predicting no change", "least_change_taken_as_resolved": "0.95 eV"}}}, "known_limit": "Our DFT code often warns that a k-mesh, which is shifted off Γ, lacks the crystal's symmetry. For 107 bulk crystals with that warning, the HSE06 gaps were within 0.1 eV of VASP's. Its effect on the slabs is untested.", "warnings": ["Zn₂SnO₄ is a small ordered cell, which stands for a crystal whose mixed atoms are usually disordered. Its gap and band edges may differ from a random one's by a few tenths of an eV.", "Nothing tests how far the two crystals would react in time, or whether this interface could be grown. Other faces, endings or oxygen contents can give very different values."], "caution": "Some of these results are doubtful; see the notes after them.", "substrate": {"formula": "Zn2SnO4", "space_group": "Imma", "lattice_lengths_A": [5.984, 6.236, 8.66], "face": "(100)", "cells_in_the_ending": 1, "outer_planes_before_relaxing": "ZnSnO₂, Zn₂O₄ at 1.5 Å, Zn₂Sn₂O₄ at 3.0 Å (the cut goes through a plane of Zn₂Sn₂O₄, and leaves it partly filled, with ZnSnO₂)", "on_the_relaxed_bare_face": "each element's outermost atom lies at a depth of 0.0 Å for O, 0.7 Å for Sn and 0.9 Å for Zn", "hse06_gap_eV": 2.82, "r2scan_rvv10_gap_without_spin_orbit_coupling_eV": 1.53, "spin_orbit_coupling_included": true, "bare_ionisation_energy_eV": 7.66, "bare_electron_affinity_eV": 4.84}, "film": {"formula": "ScPdSb", "space_group": "F-43m", "lattice_lengths_A": [6.328, 6.328, 6.328], "face": "(110)", "cells_in_the_ending": 1, "outer_planes_before_relaxing": "ScPdSb, ScPdSb at 2.2 Å", "on_the_relaxed_bare_face": "each element's outermost atom lies at a depth of 0.0 Å for Sb, 0.3 Å for Sc and 0.3 Å for Pd", "note": "The lattice lengths are the unstrained crystal's, and the bare levels the strained film's.", "hse06_gap_eV": 0.4, "r2scan_rvv10_gap_without_spin_orbit_coupling_eV": 0.33, "spin_orbit_coupling_included": true, "bare_ionisation_energy_eV": 3.94, "bare_electron_affinity_eV": 3.54}, "fit": "2 cells of ScPdSb(110) on 1 of Zn₂SnO₄(100), with [001] along [010], in 54.0 Å² and 172 atoms; the film is strained by −1.5% and −3.2% in the plane and +1.8% along its normal", "values": {"valence_offset_eV": 2.69, "conduction_offset_eV": 0.27, "work_of_separation_J_per_m2": 2.12, "shortest_distance_across_A": 1.96, "interface_dipole_eV": -1.03, "alignment": "staggered (type II), with the lower conduction edge in Zn₂SnO₄ and the higher valence edge in ScPdSb"}, "standard_errors": {"valence_offset_eV": 0.2, "conduction_offset_eV": 0.2, "interface_dipole_eV": 0.2}, "definitions": {"valence_offset_eV": "The film's valence edge less the substrate's.", "conduction_offset_eV": "The film's conduction edge less the substrate's.", "work_of_separation_J_per_m2": "The energy to part the interface into two relaxed slabs, with the film still strained.", "shortest_distance_across_A": "The shortest distance between an atom of the substrate and one of the film.", "interface_dipole_eV": "How far joining raises the film's levels against the substrate's, from where a common vacuum level puts them.", "standard_errors": "Rough allowances for tied endings, a field in a slab, charge in r²SCAN's bands or a semimetal's gap on the k-mesh. They aren't statistical, and leave out the method's own error."}, "search": ["the learned potential PET-MAD, with D3's dispersion, relaxed 30 placings of 2 pairs of endings, and has a work of separation of 2.05 J/m² for this one", "Zn₂SnO₄ ends, before relaxing and in one cell of its face, in ZnSnO₂, Zn₂O₄ at 1.5 Å, Zn₂Sn₂O₄ at 3.0 Å (the cut goes through a plane of Zn₂Sn₂O₄, and leaves it partly filled, with ZnSnO₂)", "ScPdSb ends, before relaxing and in one cell of its face, in ScPdSb, ScPdSb at 2.2 Å", "Zn₂SnO₄'s indices are on its ordered cell's axes, and its (100) is the (110) face of its parent spinel"], "other_endings": ["in the same DFT with Zn₂SnO₄ ending in ZnO₂, Zn₂Sn₂O₄ at 1.5 Å, Zn₂O₄ at 3.0 Å (the cut goes through a plane of Zn₂O₄, and leaves it partly filled, with ZnO₂), which ranks 0.07 J/m² behind: valence offset +3.07 eV, conduction offset +0.65 eV, dipole −0.37 eV and work of separation 1.92 J/m², with a bare ionisation energy of 7.37 eV for Zn₂SnO₄ and Sc–O nearest across (its joined cell's furthest atom, of Sc, moved 1.26 Å; less sure, for a field in a slab, charge in r²SCAN's own bands and a rearranged joined cell)"], "bonding": "shortest distance across 1.96 Å (Sc–O, the film's atom first); contacts within 1.17 times their covalent radii and 0.7 Å of both atoms' shortest: Sc–O 3.7 per nm² at 1.96–1.97 Å, Sb–O 1.9 per nm² at 2.13 Å, Sb–Zn 1.9 per nm² at 2.60 Å, Pd–Sn 1.9 per nm² at 2.64 Å", "structure": {"cell_A": [[6.236, 0.0, 0.0], [0.0, 8.66, 0.0], [0.0, 0.0, 60.48]], "symbols": "Zn Sn O O O O Zn Zn O O Zn Zn Sn Sn O O O O O O Zn Zn O O Zn Zn Sn Sn O O O O O O Zn Zn O O Zn Zn Sn Sn O O O O O O Zn Zn O O Zn Zn Sn Sn O O O O O O Zn Zn O O Zn Zn Sn Sn O O O O O O Zn Zn O O Zn Zn Sn Sn O O O O O O Zn Zn O O Zn Zn Sn Sn O O O O O O Zn Zn O O Zn Sn O O Sc Pd Sb Sc Pd Sb Sc Pd Sb Sc Pd Sb Sc Pd Sb Sc Pd Sb Sc Pd Sb Sc Pd Sb Sc Pd Sb Sc Pd Sb Sc Pd Sb Sc Pd Sb Sc Pd Sb Sc Pd Sb Sc Pd Sb Sc Pd Sb Sc Pd Sb Sc Pd Sb Sc Pd Sb Sc Pd Sb", "substrate_atoms": 112, "positions_from_the_learned_potential_A": [[0.74, 5.5, 7.63], [0.14, 8.66, 7.48], [0.67, 1.8, 7.04], [6.04, 6.8, 6.84], [1.66, 8.51, 8.74], [4.75, 8.6, 8.63], [1.65, 1.9, 8.72], [4.63, 6.72, 8.93], [1.52, 4.31, 8.76], [4.72, 4.63, 8.83], [4.68, 1.18, 10.14], [1.56, 7.45, 10.3], [3.13, 4.35, 10.12], [6.2, 4.28, 10.24], [3.19, 6.37, 10.27], [3.03, 2.31, 10.07], [6.18, 6.35, 10.27], [0.12, 2.26, 10.19], [4.64, 4.3, 11.61], [1.58, 4.3, 11.57], [4.68, 6.45, 11.75], [1.57, 2.18, 11.7], [4.67, 8.65, 11.81], [1.56, 0.05, 11.84], [1.56, 5.55, 13.2], [4.68, 3.11, 13.2], [0.0, 0.0, 13.2], [3.12, 0.0, 13.2], [0.11, 2.04, 13.2], [6.13, 6.62, 13.2], [3.01, 2.04, 13.2], [3.22, 6.62, 13.2], [1.56, 0.01, 14.6], [4.68, 8.65, 14.6], [1.56, 2.16, 14.7], [4.68, 6.49, 14.7], [1.56, 4.32, 14.8], [4.68, 4.34, 14.8], [4.68, 1.22, 16.2], [1.56, 7.44, 16.2], [3.12, 4.33, 16.2], [0.0, 4.33, 16.2], [3.22, 6.37, 16.2], [3.01, 2.29, 16.2], [6.13, 6.37, 16.2], [0.11, 2.29, 16.2], [4.68, 4.34, 17.6], [1.56, 4.32, 17.6], [4.68, 6.49, 17.69], [1.56, 2.16, 17.69], [4.68, 8.65, 17.79], [1.56, 0.01, 17.79], [1.56, 5.55, 19.19], [4.68, 3.11, 19.19], [0.0, 0.0, 19.19], [3.12, 0.0, 19.19], [0.11, 2.04, 19.19], [6.13, 6.62, 19.19], [3.01, 2.04, 19.19], [3.22, 6.62, 19.19], [1.56, 0.01, 20.59], [4.68, 8.65, 20.59], [1.56, 2.16, 20.68], [4.68, 6.49, 20.68], [1.56, 4.32, 20.78], [4.68, 4.34, 20.78], [4.68, 1.22, 22.18], [1.56, 7.44, 22.18], [3.12, 4.33, 22.18], [0.0, 4.33, 22.18], [3.22, 6.37, 22.18], [3.01, 2.29, 22.18], [6.13, 6.37, 22.18], [0.11, 2.29, 22.18], [4.68, 4.34, 23.58], [1.56, 4.32, 23.58], [4.68, 6.49, 23.68], [1.56, 2.16, 23.68], [4.68, 8.65, 23.77], [1.56, 0.01, 23.77], [1.56, 5.55, 25.17], [4.68, 3.11, 25.17], [0.0, 0.0, 25.17], [3.12, 0.0, 25.17], [0.11, 2.04, 25.17], [6.13, 6.62, 25.17], [3.01, 2.04, 25.17], [3.22, 6.62, 25.17], [1.56, 0.01, 26.56], [4.68, 8.61, 26.57], [1.56, 2.2, 26.63], [4.67, 6.47, 26.65], [1.56, 4.35, 26.77], [4.67, 4.38, 26.79], [4.65, 1.14, 28.16], [1.58, 7.47, 28.15], [3.1, 4.33, 28.21], [0.01, 4.33, 28.17], [3.24, 6.37, 28.29], [3.05, 2.29, 28.09], [6.16, 6.37, 28.24], [0.02, 2.27, 28.15], [4.7, 4.32, 29.58], [1.54, 4.12, 29.54], [4.81, 6.73, 29.61], [1.54, 2.07, 29.47], [4.55, 0.0, 29.77], [1.54, 0.13, 29.57], [4.78, 2.97, 30.87], [2.95, 8.65, 30.94], [3.0, 2.14, 31.14], [4.47, 6.35, 31.64], [5.98, 8.52, 53.36], [4.38, 6.35, 53.36], [2.75, 8.51, 53.64], [2.9, 6.35, 51.22], [1.34, 8.51, 51.17], [5.99, 6.35, 51.19], [6.03, 8.51, 48.92], [4.46, 6.35, 48.92], [2.86, 8.51, 48.92], [2.91, 6.35, 46.64], [1.34, 8.51, 46.64], [5.98, 6.35, 46.64], [6.03, 8.51, 44.37], [4.46, 6.35, 44.37], [2.86, 8.51, 44.36], [2.91, 6.35, 42.09], [1.34, 8.51, 42.09], [5.98, 6.35, 42.09], [6.03, 8.51, 39.81], [4.46, 6.35, 39.81], [2.86, 8.51, 39.81], [2.92, 6.35, 37.54], [1.34, 8.51, 37.56], [5.98, 6.35, 37.54], [6.03, 8.53, 35.27], [4.49, 6.34, 35.25], [2.87, 8.5, 35.32], [3.0, 6.28, 32.96], [1.38, 8.43, 33.09], [6.05, 6.35, 33.02], [5.98, 4.19, 53.36], [4.38, 2.02, 53.36], [2.75, 4.18, 53.64], [2.9, 2.02, 51.22], [1.34, 4.18, 51.17], [5.99, 2.02, 51.19], [6.03, 4.18, 48.92], [4.46, 2.02, 48.92], [2.86, 4.18, 48.92], [2.91, 2.02, 46.64], [1.34, 4.18, 46.64], [5.98, 2.02, 46.64], [6.03, 4.18, 44.37], [4.46, 2.02, 44.37], [2.86, 4.18, 44.36], [2.91, 2.02, 42.09], [1.34, 4.18, 42.09], [5.98, 2.02, 42.09], [6.03, 4.18, 39.81], [4.46, 2.02, 39.81], [2.86, 4.18, 39.81], [2.91, 2.02, 37.55], [1.35, 4.18, 37.55], [5.98, 2.02, 37.56], [6.03, 4.16, 35.29], [4.46, 2.02, 35.3], [2.88, 4.2, 35.28], [2.81, 2.06, 33.08], [1.24, 4.2, 33.14], [5.97, 1.97, 32.97]], "relaxed_positions_A": [[0.74, 5.5, 7.63], [0.14, 8.66, 7.48], [0.67, 1.8, 7.04], [6.04, 6.8, 6.84], [1.66, 8.51, 8.74], [4.75, 8.6, 8.63], [1.65, 1.9, 8.72], [4.63, 6.72, 8.93], [1.52, 4.31, 8.76], [4.72, 4.63, 8.83], [4.68, 1.18, 10.14], [1.56, 7.45, 10.3], [3.13, 4.35, 10.12], [6.2, 4.28, 10.24], [3.19, 6.37, 10.27], [3.03, 2.31, 10.07], [6.18, 6.35, 10.27], [0.12, 2.26, 10.19], [4.64, 4.3, 11.61], [1.58, 4.3, 11.57], [4.68, 6.45, 11.75], [1.57, 2.18, 11.7], [4.67, 8.65, 11.81], [1.56, 0.05, 11.84], [1.56, 5.55, 13.2], [4.68, 3.11, 13.2], [0.0, 0.0, 13.2], [3.12, 0.0, 13.2], [0.11, 2.04, 13.2], [6.13, 6.62, 13.2], [3.01, 2.04, 13.2], [3.22, 6.62, 13.2], [1.56, 0.01, 14.6], [4.68, 8.65, 14.6], [1.56, 2.16, 14.7], [4.68, 6.49, 14.7], [1.56, 4.32, 14.8], [4.68, 4.34, 14.8], [4.68, 1.22, 16.2], [1.56, 7.44, 16.2], [3.12, 4.33, 16.2], [0.0, 4.33, 16.2], [3.22, 6.37, 16.2], [3.01, 2.29, 16.2], [6.13, 6.37, 16.2], [0.11, 2.29, 16.2], [4.68, 4.34, 17.6], [1.56, 4.32, 17.6], [4.68, 6.49, 17.69], [1.56, 2.16, 17.69], [4.68, 8.65, 17.79], [1.56, 0.01, 17.79], [1.56, 5.55, 19.19], [4.68, 3.11, 19.19], [0.0, 0.0, 19.19], [3.12, 0.0, 19.19], [0.11, 2.04, 19.19], [6.13, 6.62, 19.19], [3.01, 2.04, 19.19], [3.22, 6.62, 19.19], [1.56, 0.01, 20.59], [4.68, 8.65, 20.59], [1.56, 2.16, 20.68], [4.68, 6.49, 20.68], [1.56, 4.32, 20.78], [4.68, 4.34, 20.78], [4.68, 1.22, 22.18], [1.56, 7.44, 22.18], [3.12, 4.33, 22.18], [0.0, 4.33, 22.18], [3.22, 6.37, 22.18], [3.01, 2.29, 22.18], [6.13, 6.37, 22.18], [0.11, 2.29, 22.18], [4.68, 4.34, 23.58], [1.56, 4.32, 23.58], [4.68, 6.49, 23.68], [1.56, 2.16, 23.68], [4.68, 8.65, 23.77], [1.56, 0.01, 23.77], [1.56, 5.55, 25.17], [4.68, 3.11, 25.17], [0.0, 0.0, 25.17], [3.12, 0.0, 25.17], [0.11, 2.04, 25.17], [6.13, 6.62, 25.17], [3.01, 2.04, 25.17], [3.22, 6.62, 25.17], [1.56, 0.01, 26.54], [4.68, 8.6, 26.56], [1.56, 2.2, 26.63], [4.66, 6.47, 26.67], [1.55, 4.35, 26.77], [4.66, 4.38, 26.79], [4.64, 1.14, 28.16], [1.57, 7.46, 28.14], [3.1, 4.33, 28.22], [0.0, 4.32, 28.18], [3.24, 6.37, 28.3], [3.04, 2.3, 28.08], [6.14, 6.36, 28.25], [0.01, 2.27, 28.13], [4.69, 4.28, 29.57], [1.52, 4.13, 29.53], [4.81, 6.74, 29.64], [1.53, 2.07, 29.46], [4.5, 0.01, 29.77], [1.47, 0.12, 29.55], [4.74, 2.89, 30.85], [2.88, 8.63, 30.92], [2.94, 2.11, 31.12], [4.49, 6.33, 31.63], [6.02, 8.52, 53.38], [4.42, 6.36, 53.38], [2.79, 8.52, 53.66], [2.94, 6.36, 51.24], [1.38, 8.52, 51.18], [6.03, 6.35, 51.21], [6.07, 8.52, 48.94], [4.5, 6.35, 48.94], [2.9, 8.52, 48.94], [2.95, 6.36, 46.66], [1.38, 8.52, 46.66], [6.02, 6.35, 46.66], [6.07, 8.52, 44.39], [4.5, 6.35, 44.39], [2.9, 8.52, 44.38], [2.95, 6.36, 42.11], [1.38, 8.52, 42.11], [6.02, 6.35, 42.11], [6.07, 8.52, 39.83], [4.5, 6.35, 39.83], [2.9, 8.52, 39.83], [2.96, 6.36, 37.55], [1.38, 8.52, 37.57], [6.02, 6.36, 37.55], [6.06, 8.54, 35.26], [4.54, 6.36, 35.25], [2.91, 8.5, 35.32], [3.05, 6.32, 32.95], [1.41, 8.47, 33.11], [6.1, 6.37, 33.01], [6.02, 4.19, 53.38], [4.42, 2.03, 53.38], [2.79, 4.19, 53.66], [2.94, 2.03, 51.24], [1.38, 4.19, 51.18], [6.03, 2.02, 51.21], [6.07, 4.19, 48.94], [4.5, 2.02, 48.94], [2.9, 4.19, 48.94], [2.95, 2.03, 46.66], [1.38, 4.19, 46.66], [6.02, 2.02, 46.66], [6.07, 4.19, 44.39], [4.5, 2.02, 44.39], [2.9, 4.19, 44.38], [2.95, 2.03, 42.11], [1.38, 4.19, 42.11], [6.02, 2.02, 42.11], [6.07, 4.19, 39.83], [4.5, 2.02, 39.83], [2.9, 4.19, 39.83], [2.95, 2.02, 37.56], [1.39, 4.19, 37.56], [6.03, 2.02, 37.57], [6.07, 4.17, 35.28], [4.49, 2.03, 35.31], [2.93, 4.21, 35.29], [2.85, 2.07, 33.09], [1.3, 4.2, 33.15], [6.0, 2.01, 32.95]], "largest_force_eV_per_A": 0.048}, "notes_on_the_results": {"warnings": ["Zn₂SnO₄'s bare levels, and so the dipole, are those of its partly filled plane, and may be far from a real surface's. So may the line-up, where the crystals hardly bond.", "In r²SCAN's narrower gaps the two crystals' bands overlap, so charge that passes between them may make the offsets too small.", "The joined cell has rearranged, moving an atom of O in Zn₂SnO₄ by 1.4 Å, and another search could end elsewhere.", "The crystals have begun to react or mix, and the values include that. These atoms have lost at least half of their shortest bonds to their own crystal, and are bonded to the other: 1 O of Zn₂SnO₄ (from Sn to Sc)."]}, "run_times": ["structure search with the learned potential PET-MAD and D3 (172 atoms): 542 s on 16 vCPUs (AMD EPYC).", "r²SCAN+rVV10 potentials and edges of a bulk crystal in our DFT code, 2 runs (3 to 14 atoms): 10 s each on 16 vCPUs (AMD EPYC, Intel Xeon).", "HSE06 band edges of a bulk crystal in our DFT code, 2 runs (3 to 14 atoms): 9 to 15 s each on 16 vCPUs (AMD EPYC).", "r²SCAN+rVV10 relaxation of a slab in our DFT code, 5 runs (60 to 172 atoms): 96 to 759 s each on 16 vCPUs (AMD EPYC, Intel Xeon).", "r²SCAN+rVV10 single point of a slab in our DFT code, 5 runs (60 to 172 atoms): 70 to 718 s each on 16 vCPUs (AMD EPYC, Intel Xeon)."]}